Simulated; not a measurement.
{"series": "Thermal ALD from Ru(acac)2(CO)2 and O2 and then H2", "what_changes": "the film or its face", "about": "These values are gathered from the members' own records, and the series may have further members that aren't given here. A pair of members is compared in the methods that have both. The methods disagree on it if two put it in opposite orders, each by more than any stated margin, and it's otherwise too close to tell if one is within that margin. Signs are counted likewise. A percentage is null where the mean size is within the margin. Agreement between methods doesn't show that they're right.", "quantities": [{"quantity": "the lowest temperature at which the film grows, limited or not, in K", "methods_and_checks": ["Our own mean-field simulations of thermal ALD on one face of the film, every 25 °C from 50 to 650 °C, with rate constants from plane-wave DFT: rev-vdW-DF2's structures and vibrations, and each functional's single points. Doses are 10 Pa of the precursor for 2 s and 100 Pa of each co-reactant for 10 s. optB88-vdW is close kin to rev-vdW-DF2, and RPBE has no dispersion, which can give a molecule a false barrier to landing. The model has only the film's own surface and buries free carbon only where a quantity says so, so it can miss the decomposition that ends a real window. It assumes that by-products never return, so that an uphill cycle can run, that a dose of Si or B limits itself, and that just one layer of a compound film can react in a cycle, and mixes freely. It also assumes that H and a co-reactant's own species don't crowd the precursor's, though in DFT's layers they do. Many windows rest on that, so a note gives rev-vdW-DF2's value with shared crowding where it differs. Each cycle has its own list of steps, whose choice can change a carbon-bearing precursor's growth hundreds of times, and decide whether there is any. A full layer can jam, since a step's products need their whole size in it, which can give a false lack of growth. Growth can be very sensitive to those sizes: making one residue 7% smaller cut one cycle's a hundredfold, and giving fragments that differ only in H their own sizes, in place of one, moved some onsets by over 200 K, in several functionals alike. Growth counts as the film's where it's near its composition, the precursor doesn't go on depositing with its residues, and no one foreign solid stays favoured, with over one atom a nm² of its foreign elements on the face, through all the doses (in unlimited growth, the precursor's) of the last cycle, or of most of the last ones where they swing. One usually is after some dose, so a real film may be impure. Growth doesn't count as self-limited where a longer dose of the precursor, or of a co-reactant with Al or Zn, was found to raise the deposit steeply, to several layers. All four functionals put every checked deposition from a halide, a carbonyl or RuO4 too far uphill, by about half of its enthalpy's mean size, so a lack of growth, or etching, may be false even where they agree. This model missed our pass mark against published processes (70% of each outcome right, and temperatures within 50 K, better than guessing their median and 75% in order). So did an earlier version, whose cases guided its changes. It ran at its own doses, on flat faces, and is fitted to no case, but wasn't built blind to any. Growth counted, self-limited or not, at any temperature that the paper tried, unless one foreign solid stayed favoured. The figures are rev-vdW-DF2's. Its new cases are too few for a pass. Of 6 processes that grew the metal, it grew it in 3, but all of those are just old cases with one more dose. In 6 that grew an oxide or a nitride, it grew no metal, but nothing else either. For 7 precursors, its temperatures of decomposition were a mean 219 K from the published ones (42% of the absolute temperature; +162 K with its sign), or 120 K (23%; +40 K) if their carbon can become graphite, against 85 K for guessing their median. Many of the published ones are only upper bounds, and one is disputed. On the old cases, which are no test of the changes, it grew the metal in 19 of the 24 that did (RPBE in 4, and rev-vdW-DF2 in 2 if every adsorbate crowds every other), and wrongly in 3 of the 11 that didn't. It was off by 78 K (16%; +58 K) in 18 lowest reported temperatures of growth, against 47 K for guessing, and by 267 K (50%; +255 K) in 8 of decomposition, or 126 K (24%; +37 K) with graphite, against 86 K. Temperatures outside 50 to 650 °C count as those ends, and without graphite 9 of the 15 precursors didn't decompose below 650 °C. Most of the processes that grew the metal burn the ligands of Ru, Rh or Ir, and none confirms the model's growth from a chloride, or of a silicide or an aluminide. The model also missed our pass mark on published processes for Co, Cu, Ni, Pt, W and four nitrides, with no silicide or aluminide among them. They were listed beforehand, but the model was then changed after runs on closely related cycles, and a few weren't calculated. In rev-vdW-DF2 it grew the metal in 13 of 15 that did (7 if every adsorbate crowds every other, and 4 in RPBE), though two of those were only a Cu precursor's own decomposition. The count stayed at 13 until more of nitrogen's steps were added, which made it 14, but that came after these results had been seen, so the gain is no test. It grew the metal in just 2 of 12 more that had been set aside as poorer tests. It grew a conducting nitride in 2 of 10 that did, and only from 450 °C. Of 28 that gave an oxide, another nitride or nothing, it wrongly grew the conductor in 11 (4 with that crowding), and nothing in 14. With O₂ or O₃ as the only co-reactant, all 12 processes of Co, Cu, Ni and W really gave oxides, but it gave the metal in 7. It was off by a mean 122 K (23% of the absolute temperature; +89 K with its sign) in 11 lowest reported temperatures of growth, most of all on the nitrides, against 79 K for guessing their median. In 11 temperatures of decomposition, many only bounds and none on Cu or Ni, it was off by 264 K (51%; +264 K), or 135 K (26%; +84 K) with graphite, against 66 K. Those figures count as 650 °C the 2 that didn't grow below that, and the 7 that didn't decompose (1 with graphite)."], "members": [{"member": "Ru(0001)", "note": "None up to 923 K in RPBE. With shared crowding, 598 K. The cycles already deposit from 398 K in r²SCAN+rVV10 (solid RuO2), and only the favouring of that solid keeps this from counting. How much of it would form wasn't calculated. At 250 °C rev-vdW-DF2 favours solid C after Ru(acac)2(CO)2, by 0.87 eV an atom; and RuO2 after O2, by 0.72 eV an atom. The model keeps such atoms on top, for another dose to remove, so a real film may be less pure, or that solid. The precursor's carbon has no sink in the model's main runs, so any that stays shuts the face, and limits the growth by assumption. A lack of deposition by the precursor alone, or a window's upper end, is therefore no sign that it's stable. In the other limit, if its carbon can also become graphite with no barrier, which may be too easy, the precursor alone first goes on depositing at 175 °C in rev-vdW-DF2. Only bare C atoms and chains become graphite, so any other fragments can jam the face, and delay that by over 100 K. RuO2 leaves as fast as its vapour pressure in the model allows at 500 °C in RPBE. That rate is an upper bound, and the pressure can be several powers of ten off, so any etching, onset or end of growth there is unsure. Up to 400 °C the film is etched as RuO4 in only some functionals (350 to 400 °C in RPBE), so that may be their error.", "rev-vdW-DF2": 373.0, "r²SCAN+rVV10": 423.0, "optB88-vdW": 423.0}, {"member": "Ru(10-11)", "note": "None up to 923 K in RPBE. Perhaps lower in rev-vdW-DF2 and optB88-vdW. With shared crowding, 648 K. At 225 °C rev-vdW-DF2 favours solid C after Ru(acac)2(CO)2, by 0.67 eV an atom; and RuO2 after O2, by 0.74 eV an atom. The model keeps such atoms on top, for another dose to remove, so a real film may be less pure, or that solid. As the precursor lands, a ligand already lets go of much of its hold on the metal, so its binding includes that, and its first barriers aren't those of the whole molecule. Whether a search finds such a form is partly chance, and can make similar precursors' binding differ by over 2 eV. The precursor's carbon has no sink in the model's main runs, so any that stays shuts the face, and limits the growth by assumption. A lack of deposition by the precursor alone, or a window's upper end, is therefore no sign that it's stable. In the other limit, if its carbon can also become graphite with no barrier, which may be too easy, the precursor alone first goes on depositing at 150 °C in rev-vdW-DF2. Only bare C atoms and chains become graphite, so any other fragments can jam the face, and delay that by over 100 K. RuO3 leaves as fast as its vapour pressure in the model allows at 625 to 650 °C in r²SCAN+rVV10. That rate is an upper bound, and the pressure can be several powers of ten off, so any etching, onset or end of growth there is unsure. Up to 400 °C the film is etched as RuO4 in only some functionals (325 to 400 °C in RPBE), so that may be their error. Near or below the simulated amounts of O*, DFT's layers rebuild the face or react, so their saturation is unsure, and a real face may go on reacting.", "rev-vdW-DF2": 323.0, "r²SCAN+rVV10": 348.0, "optB88-vdW": 323.0}, {"member": "Ru(10-15)", "note": "With shared crowding, 523 K. At 300 °C rev-vdW-DF2 favours solid C after Ru(acac)2(CO)2, by 0.53 eV an atom; and RuO2 after O2, by 0.68 eV an atom. The model keeps such atoms on top, for another dose to remove, so a real film may be less pure, or that solid. In the model all sites are alike, and each fragment and top has the best place that was found, so on this face every site can act as the step's edge, and the terraces have no paths of their own. The precursor's carbon has no sink in the model's main runs, so any that stays shuts the face, and limits the growth by assumption. A lack of deposition by the precursor alone, or a window's upper end, is therefore no sign that it's stable. In the other limit, if its carbon can also become graphite with no barrier, which may be too easy, the precursor alone first goes on depositing at 250 °C in rev-vdW-DF2. Only bare C atoms and chains become graphite, so any other fragments can jam the face, and delay that by over 100 K. RuO2 or RuO3 leaves as fast as its vapour pressure in the model allows at 550 to 650 °C in rev-vdW-DF2; 600 to 650 °C in r²SCAN+rVV10; 525 to 650 °C in optB88-vdW; 400 to 575 °C in RPBE. That rate is an upper bound, and the pressure can be several powers of ten off, so any etching, onset or end of growth there is unsure. Up to 400 °C the film is etched as RuO4 in only some functionals (225 to 400 °C in RPBE), so that may be their error.", "rev-vdW-DF2": 448.0, "r²SCAN+rVV10": 448.0, "optB88-vdW": 448.0, "RPBE": 448.0}], "agreement": {"margin": 25.0, "all methods but RPBE": {"on_each_member's_sign": {"agree": 3, "disagree": 0}, "on_each_pair's_order": {"agree": 2, "disagree": 0, "too_close_to_tell": 1}}, "all methods": {"on_each_member's_sign": {"agree": 3, "disagree": 0}, "on_each_pair's_order": {"agree": 2, "disagree": 0, "too_close_to_tell": 1}}, "r²SCAN+rVV10 against rev-vdW-DF2": {"on_each_member's_sign": {"agree": 3, "disagree": 0}, "on_each_pair's_order": {"agree": 2, "disagree": 0, "too_close_to_tell": 1}, "mean_difference": 25.0, "mean_absolute_difference_as_percent_of_the_mean_size": 6.6, "mean_absolute_difference_in_changes_between_members_as_percent_of_their_mean_size": 40.0}, "optB88-vdW against rev-vdW-DF2": {"on_each_member's_sign": {"agree": 3, "disagree": 0}, "on_each_pair's_order": {"agree": 2, "disagree": 0, "too_close_to_tell": 1}, "mean_difference": 16.7, "mean_absolute_difference_as_percent_of_the_mean_size": 4.4, "mean_absolute_difference_in_changes_between_members_as_percent_of_their_mean_size": 40.0}}}, {"quantity": "the lowest temperature at which one dose of the precursor by itself leaves a C atom a nm² in broken ligands, in K", "methods_and_checks": ["Our own mean-field simulations of thermal ALD on one face of the film, every 25 °C from 50 to 650 °C, with rate constants from plane-wave DFT: rev-vdW-DF2's structures and vibrations, and each functional's single points. Doses are 10 Pa of the precursor for 2 s and 100 Pa of each co-reactant for 10 s. optB88-vdW is close kin to rev-vdW-DF2, and RPBE has no dispersion, which can give a molecule a false barrier to landing. The model has only the film's own surface and buries free carbon only where a quantity says so, so it can miss the decomposition that ends a real window. It assumes that by-products never return, so that an uphill cycle can run, that a dose of Si or B limits itself, and that just one layer of a compound film can react in a cycle, and mixes freely. It also assumes that H and a co-reactant's own species don't crowd the precursor's, though in DFT's layers they do. Many windows rest on that, so a note gives rev-vdW-DF2's value with shared crowding where it differs. Each cycle has its own list of steps, whose choice can change a carbon-bearing precursor's growth hundreds of times, and decide whether there is any. A full layer can jam, since a step's products need their whole size in it, which can give a false lack of growth. Growth can be very sensitive to those sizes: making one residue 7% smaller cut one cycle's a hundredfold, and giving fragments that differ only in H their own sizes, in place of one, moved some onsets by over 200 K, in several functionals alike. Growth counts as the film's where it's near its composition, the precursor doesn't go on depositing with its residues, and no one foreign solid stays favoured, with over one atom a nm² of its foreign elements on the face, through all the doses (in unlimited growth, the precursor's) of the last cycle, or of most of the last ones where they swing. One usually is after some dose, so a real film may be impure. Growth doesn't count as self-limited where a longer dose of the precursor, or of a co-reactant with Al or Zn, was found to raise the deposit steeply, to several layers. All four functionals put every checked deposition from a halide, a carbonyl or RuO4 too far uphill, by about half of its enthalpy's mean size, so a lack of growth, or etching, may be false even where they agree. This model missed our pass mark against published processes (70% of each outcome right, and temperatures within 50 K, better than guessing their median and 75% in order). So did an earlier version, whose cases guided its changes. It ran at its own doses, on flat faces, and is fitted to no case, but wasn't built blind to any. Growth counted, self-limited or not, at any temperature that the paper tried, unless one foreign solid stayed favoured. The figures are rev-vdW-DF2's. Its new cases are too few for a pass. Of 6 processes that grew the metal, it grew it in 3, but all of those are just old cases with one more dose. In 6 that grew an oxide or a nitride, it grew no metal, but nothing else either. For 7 precursors, its temperatures of decomposition were a mean 219 K from the published ones (42% of the absolute temperature; +162 K with its sign), or 120 K (23%; +40 K) if their carbon can become graphite, against 85 K for guessing their median. Many of the published ones are only upper bounds, and one is disputed. On the old cases, which are no test of the changes, it grew the metal in 19 of the 24 that did (RPBE in 4, and rev-vdW-DF2 in 2 if every adsorbate crowds every other), and wrongly in 3 of the 11 that didn't. It was off by 78 K (16%; +58 K) in 18 lowest reported temperatures of growth, against 47 K for guessing, and by 267 K (50%; +255 K) in 8 of decomposition, or 126 K (24%; +37 K) with graphite, against 86 K. Temperatures outside 50 to 650 °C count as those ends, and without graphite 9 of the 15 precursors didn't decompose below 650 °C. Most of the processes that grew the metal burn the ligands of Ru, Rh or Ir, and none confirms the model's growth from a chloride, or of a silicide or an aluminide. The model also missed our pass mark on published processes for Co, Cu, Ni, Pt, W and four nitrides, with no silicide or aluminide among them. They were listed beforehand, but the model was then changed after runs on closely related cycles, and a few weren't calculated. In rev-vdW-DF2 it grew the metal in 13 of 15 that did (7 if every adsorbate crowds every other, and 4 in RPBE), though two of those were only a Cu precursor's own decomposition. The count stayed at 13 until more of nitrogen's steps were added, which made it 14, but that came after these results had been seen, so the gain is no test. It grew the metal in just 2 of 12 more that had been set aside as poorer tests. It grew a conducting nitride in 2 of 10 that did, and only from 450 °C. Of 28 that gave an oxide, another nitride or nothing, it wrongly grew the conductor in 11 (4 with that crowding), and nothing in 14. With O₂ or O₃ as the only co-reactant, all 12 processes of Co, Cu, Ni and W really gave oxides, but it gave the metal in 7. It was off by a mean 122 K (23% of the absolute temperature; +89 K with its sign) in 11 lowest reported temperatures of growth, most of all on the nitrides, against 79 K for guessing their median. In 11 temperatures of decomposition, many only bounds and none on Cu or Ni, it was off by 264 K (51%; +264 K), or 135 K (26%; +84 K) with graphite, against 66 K. Those figures count as 650 °C the 2 that didn't grow below that, and the 7 that didn't decompose (1 with graphite)."], "members": [{"member": "Ru(0001)", "note": "None up to 923 K in RPBE. Perhaps lower in rev-vdW-DF2, r²SCAN+rVV10 and optB88-vdW. The precursor's carbon has no sink in the model's main runs, so any that stays shuts the face, and limits the growth by assumption. A lack of deposition by the precursor alone, or a window's upper end, is therefore no sign that it's stable. In the other limit, if its carbon can also become graphite with no barrier, which may be too easy, the precursor alone first goes on depositing at 175 °C in rev-vdW-DF2. Only bare C atoms and chains become graphite, so any other fragments can jam the face, and delay that by over 100 K.", "rev-vdW-DF2": 323.0, "r²SCAN+rVV10": 323.0, "optB88-vdW": 323.0}, {"member": "Ru(10-11)", "note": "Perhaps lower in rev-vdW-DF2, r²SCAN+rVV10, optB88-vdW and RPBE. As the precursor lands, a ligand already lets go of much of its hold on the metal, so its binding includes that, and its first barriers aren't those of the whole molecule. Whether a search finds such a form is partly chance, and can make similar precursors' binding differ by over 2 eV. The precursor's carbon has no sink in the model's main runs, so any that stays shuts the face, and limits the growth by assumption. A lack of deposition by the precursor alone, or a window's upper end, is therefore no sign that it's stable. In the other limit, if its carbon can also become graphite with no barrier, which may be too easy, the precursor alone first goes on depositing at 150 °C in rev-vdW-DF2. Only bare C atoms and chains become graphite, so any other fragments can jam the face, and delay that by over 100 K. Near or below the simulated amounts of O*, DFT's layers rebuild the face or react, so their saturation is unsure, and a real face may go on reacting.", "rev-vdW-DF2": 323.0, "r²SCAN+rVV10": 323.0, "optB88-vdW": 323.0, "RPBE": 323.0}, {"member": "Ru(10-15)", "note": "Perhaps lower in rev-vdW-DF2, r²SCAN+rVV10, optB88-vdW and RPBE. In the model all sites are alike, and each fragment and top has the best place that was found, so on this face every site can act as the step's edge, and the terraces have no paths of their own. The precursor's carbon has no sink in the model's main runs, so any that stays shuts the face, and limits the growth by assumption. A lack of deposition by the precursor alone, or a window's upper end, is therefore no sign that it's stable. In the other limit, if its carbon can also become graphite with no barrier, which may be too easy, the precursor alone first goes on depositing at 250 °C in rev-vdW-DF2. Only bare C atoms and chains become graphite, so any other fragments can jam the face, and delay that by over 100 K.", "rev-vdW-DF2": 323.0, "r²SCAN+rVV10": 323.0, "optB88-vdW": 323.0, "RPBE": 323.0}], "agreement": {"margin": 25.0, "all methods but RPBE": {"on_each_member's_sign": {"agree": 3, "disagree": 0}, "on_each_pair's_order": {"agree": 0, "disagree": 0, "too_close_to_tell": 3}}, "all methods": {"on_each_member's_sign": {"agree": 3, "disagree": 0}, "on_each_pair's_order": {"agree": 0, "disagree": 0, "too_close_to_tell": 3}}, "r²SCAN+rVV10 against rev-vdW-DF2": {"on_each_member's_sign": {"agree": 3, "disagree": 0}, "on_each_pair's_order": {"agree": 0, "disagree": 0, "too_close_to_tell": 3}, "mean_difference": 0.0, "mean_absolute_difference_as_percent_of_the_mean_size": 0.0, "mean_absolute_difference_in_changes_between_members_as_percent_of_their_mean_size": null}, "optB88-vdW against rev-vdW-DF2": {"on_each_member's_sign": {"agree": 3, "disagree": 0}, "on_each_pair's_order": {"agree": 0, "disagree": 0, "too_close_to_tell": 3}, "mean_difference": 0.0, "mean_absolute_difference_as_percent_of_the_mean_size": 0.0, "mean_absolute_difference_in_changes_between_members_as_percent_of_their_mean_size": null}, "RPBE against rev-vdW-DF2": {"on_each_member's_sign": {"agree": 2, "disagree": 0}, "on_each_pair's_order": {"agree": 0, "disagree": 0, "too_close_to_tell": 1}, "mean_difference": 0.0, "mean_absolute_difference_as_percent_of_the_mean_size": 0.0, "mean_absolute_difference_in_changes_between_members_as_percent_of_their_mean_size": null}}}, {"quantity": "the lowest temperature at which the precursor by itself goes on depositing if its carbon can also become graphite with no barrier, in K", "methods_and_checks": ["Our own mean-field simulations of thermal ALD on one face of the film, every 25 °C from 50 to 650 °C, with rate constants from plane-wave DFT: rev-vdW-DF2's structures and vibrations, and each functional's single points. Doses are 10 Pa of the precursor for 2 s and 100 Pa of each co-reactant for 10 s. optB88-vdW is close kin to rev-vdW-DF2, and RPBE has no dispersion, which can give a molecule a false barrier to landing. The model has only the film's own surface and buries free carbon only where a quantity says so, so it can miss the decomposition that ends a real window. It assumes that by-products never return, so that an uphill cycle can run, that a dose of Si or B limits itself, and that just one layer of a compound film can react in a cycle, and mixes freely. It also assumes that H and a co-reactant's own species don't crowd the precursor's, though in DFT's layers they do. Many windows rest on that, so a note gives rev-vdW-DF2's value with shared crowding where it differs. Each cycle has its own list of steps, whose choice can change a carbon-bearing precursor's growth hundreds of times, and decide whether there is any. A full layer can jam, since a step's products need their whole size in it, which can give a false lack of growth. Growth can be very sensitive to those sizes: making one residue 7% smaller cut one cycle's a hundredfold, and giving fragments that differ only in H their own sizes, in place of one, moved some onsets by over 200 K, in several functionals alike. Growth counts as the film's where it's near its composition, the precursor doesn't go on depositing with its residues, and no one foreign solid stays favoured, with over one atom a nm² of its foreign elements on the face, through all the doses (in unlimited growth, the precursor's) of the last cycle, or of most of the last ones where they swing. One usually is after some dose, so a real film may be impure. Growth doesn't count as self-limited where a longer dose of the precursor, or of a co-reactant with Al or Zn, was found to raise the deposit steeply, to several layers. All four functionals put every checked deposition from a halide, a carbonyl or RuO4 too far uphill, by about half of its enthalpy's mean size, so a lack of growth, or etching, may be false even where they agree. This model missed our pass mark against published processes (70% of each outcome right, and temperatures within 50 K, better than guessing their median and 75% in order). So did an earlier version, whose cases guided its changes. It ran at its own doses, on flat faces, and is fitted to no case, but wasn't built blind to any. Growth counted, self-limited or not, at any temperature that the paper tried, unless one foreign solid stayed favoured. The figures are rev-vdW-DF2's. Its new cases are too few for a pass. Of 6 processes that grew the metal, it grew it in 3, but all of those are just old cases with one more dose. In 6 that grew an oxide or a nitride, it grew no metal, but nothing else either. For 7 precursors, its temperatures of decomposition were a mean 219 K from the published ones (42% of the absolute temperature; +162 K with its sign), or 120 K (23%; +40 K) if their carbon can become graphite, against 85 K for guessing their median. Many of the published ones are only upper bounds, and one is disputed. On the old cases, which are no test of the changes, it grew the metal in 19 of the 24 that did (RPBE in 4, and rev-vdW-DF2 in 2 if every adsorbate crowds every other), and wrongly in 3 of the 11 that didn't. It was off by 78 K (16%; +58 K) in 18 lowest reported temperatures of growth, against 47 K for guessing, and by 267 K (50%; +255 K) in 8 of decomposition, or 126 K (24%; +37 K) with graphite, against 86 K. Temperatures outside 50 to 650 °C count as those ends, and without graphite 9 of the 15 precursors didn't decompose below 650 °C. Most of the processes that grew the metal burn the ligands of Ru, Rh or Ir, and none confirms the model's growth from a chloride, or of a silicide or an aluminide. The model also missed our pass mark on published processes for Co, Cu, Ni, Pt, W and four nitrides, with no silicide or aluminide among them. They were listed beforehand, but the model was then changed after runs on closely related cycles, and a few weren't calculated. In rev-vdW-DF2 it grew the metal in 13 of 15 that did (7 if every adsorbate crowds every other, and 4 in RPBE), though two of those were only a Cu precursor's own decomposition. The count stayed at 13 until more of nitrogen's steps were added, which made it 14, but that came after these results had been seen, so the gain is no test. It grew the metal in just 2 of 12 more that had been set aside as poorer tests. It grew a conducting nitride in 2 of 10 that did, and only from 450 °C. Of 28 that gave an oxide, another nitride or nothing, it wrongly grew the conductor in 11 (4 with that crowding), and nothing in 14. With O₂ or O₃ as the only co-reactant, all 12 processes of Co, Cu, Ni and W really gave oxides, but it gave the metal in 7. It was off by a mean 122 K (23% of the absolute temperature; +89 K with its sign) in 11 lowest reported temperatures of growth, most of all on the nitrides, against 79 K for guessing their median. In 11 temperatures of decomposition, many only bounds and none on Cu or Ni, it was off by 264 K (51%; +264 K), or 135 K (26%; +84 K) with graphite, against 66 K. Those figures count as 650 °C the 2 that didn't grow below that, and the 7 that didn't decompose (1 with graphite)."], "members": [{"member": "Ru(0001)", "note": "No temperature can be given in RPBE. The precursor's carbon has no sink in the model's main runs, so any that stays shuts the face, and limits the growth by assumption. A lack of deposition by the precursor alone, or a window's upper end, is therefore no sign that it's stable. In the other limit, if its carbon can also become graphite with no barrier, which may be too easy, the precursor alone first goes on depositing at 175 °C in rev-vdW-DF2. Only bare C atoms and chains become graphite, so any other fragments can jam the face, and delay that by over 100 K.", "rev-vdW-DF2": 448.0, "r²SCAN+rVV10": 473.0, "optB88-vdW": 423.0}, {"member": "Ru(10-11)", "note": "No temperature can be given in RPBE. With shared crowding, 398 K. As the precursor lands, a ligand already lets go of much of its hold on the metal, so its binding includes that, and its first barriers aren't those of the whole molecule. Whether a search finds such a form is partly chance, and can make similar precursors' binding differ by over 2 eV. The precursor's carbon has no sink in the model's main runs, so any that stays shuts the face, and limits the growth by assumption. A lack of deposition by the precursor alone, or a window's upper end, is therefore no sign that it's stable. In the other limit, if its carbon can also become graphite with no barrier, which may be too easy, the precursor alone first goes on depositing at 150 °C in rev-vdW-DF2. Only bare C atoms and chains become graphite, so any other fragments can jam the face, and delay that by over 100 K. Near or below the simulated amounts of O*, DFT's layers rebuild the face or react, so their saturation is unsure, and a real face may go on reacting.", "rev-vdW-DF2": 423.0, "r²SCAN+rVV10": 448.0, "optB88-vdW": 423.0}, {"member": "Ru(10-15)", "note": "No temperature can be given in RPBE. With shared crowding, 548 K. In the model all sites are alike, and each fragment and top has the best place that was found, so on this face every site can act as the step's edge, and the terraces have no paths of their own. The precursor's carbon has no sink in the model's main runs, so any that stays shuts the face, and limits the growth by assumption. A lack of deposition by the precursor alone, or a window's upper end, is therefore no sign that it's stable. In the other limit, if its carbon can also become graphite with no barrier, which may be too easy, the precursor alone first goes on depositing at 250 °C in rev-vdW-DF2. Only bare C atoms and chains become graphite, so any other fragments can jam the face, and delay that by over 100 K.", "rev-vdW-DF2": 523.0, "r²SCAN+rVV10": 548.0, "optB88-vdW": 523.0}], "agreement": {"margin": 25.0, "all methods": {"on_each_member's_sign": {"agree": 3, "disagree": 0}, "on_each_pair's_order": {"agree": 2, "disagree": 0, "too_close_to_tell": 1}}, "r²SCAN+rVV10 against rev-vdW-DF2": {"on_each_member's_sign": {"agree": 3, "disagree": 0}, "on_each_pair's_order": {"agree": 2, "disagree": 0, "too_close_to_tell": 1}, "mean_difference": 25.0, "mean_absolute_difference_as_percent_of_the_mean_size": 5.4, "mean_absolute_difference_in_changes_between_members_as_percent_of_their_mean_size": 0.0}, "optB88-vdW against rev-vdW-DF2": {"on_each_member's_sign": {"agree": 3, "disagree": 0}, "on_each_pair's_order": {"agree": 2, "disagree": 0, "too_close_to_tell": 1}, "mean_difference": -8.33, "mean_absolute_difference_as_percent_of_the_mean_size": 1.8, "mean_absolute_difference_in_changes_between_members_as_percent_of_their_mean_size": 25.0}}}, {"quantity": "the width of the film's window of self-limited growth up to 400 °C, in K (25 for each temperature in it)", "methods_and_checks": ["Our own mean-field simulations of thermal ALD on one face of the film, every 25 °C from 50 to 650 °C, with rate constants from plane-wave DFT: rev-vdW-DF2's structures and vibrations, and each functional's single points. Doses are 10 Pa of the precursor for 2 s and 100 Pa of each co-reactant for 10 s. optB88-vdW is close kin to rev-vdW-DF2, and RPBE has no dispersion, which can give a molecule a false barrier to landing. The model has only the film's own surface and buries free carbon only where a quantity says so, so it can miss the decomposition that ends a real window. It assumes that by-products never return, so that an uphill cycle can run, that a dose of Si or B limits itself, and that just one layer of a compound film can react in a cycle, and mixes freely. It also assumes that H and a co-reactant's own species don't crowd the precursor's, though in DFT's layers they do. Many windows rest on that, so a note gives rev-vdW-DF2's value with shared crowding where it differs. Each cycle has its own list of steps, whose choice can change a carbon-bearing precursor's growth hundreds of times, and decide whether there is any. A full layer can jam, since a step's products need their whole size in it, which can give a false lack of growth. Growth can be very sensitive to those sizes: making one residue 7% smaller cut one cycle's a hundredfold, and giving fragments that differ only in H their own sizes, in place of one, moved some onsets by over 200 K, in several functionals alike. Growth counts as the film's where it's near its composition, the precursor doesn't go on depositing with its residues, and no one foreign solid stays favoured, with over one atom a nm² of its foreign elements on the face, through all the doses (in unlimited growth, the precursor's) of the last cycle, or of most of the last ones where they swing. One usually is after some dose, so a real film may be impure. Growth doesn't count as self-limited where a longer dose of the precursor, or of a co-reactant with Al or Zn, was found to raise the deposit steeply, to several layers. All four functionals put every checked deposition from a halide, a carbonyl or RuO4 too far uphill, by about half of its enthalpy's mean size, so a lack of growth, or etching, may be false even where they agree. This model missed our pass mark against published processes (70% of each outcome right, and temperatures within 50 K, better than guessing their median and 75% in order). So did an earlier version, whose cases guided its changes. It ran at its own doses, on flat faces, and is fitted to no case, but wasn't built blind to any. Growth counted, self-limited or not, at any temperature that the paper tried, unless one foreign solid stayed favoured. The figures are rev-vdW-DF2's. Its new cases are too few for a pass. Of 6 processes that grew the metal, it grew it in 3, but all of those are just old cases with one more dose. In 6 that grew an oxide or a nitride, it grew no metal, but nothing else either. For 7 precursors, its temperatures of decomposition were a mean 219 K from the published ones (42% of the absolute temperature; +162 K with its sign), or 120 K (23%; +40 K) if their carbon can become graphite, against 85 K for guessing their median. Many of the published ones are only upper bounds, and one is disputed. On the old cases, which are no test of the changes, it grew the metal in 19 of the 24 that did (RPBE in 4, and rev-vdW-DF2 in 2 if every adsorbate crowds every other), and wrongly in 3 of the 11 that didn't. It was off by 78 K (16%; +58 K) in 18 lowest reported temperatures of growth, against 47 K for guessing, and by 267 K (50%; +255 K) in 8 of decomposition, or 126 K (24%; +37 K) with graphite, against 86 K. Temperatures outside 50 to 650 °C count as those ends, and without graphite 9 of the 15 precursors didn't decompose below 650 °C. Most of the processes that grew the metal burn the ligands of Ru, Rh or Ir, and none confirms the model's growth from a chloride, or of a silicide or an aluminide. The model also missed our pass mark on published processes for Co, Cu, Ni, Pt, W and four nitrides, with no silicide or aluminide among them. They were listed beforehand, but the model was then changed after runs on closely related cycles, and a few weren't calculated. In rev-vdW-DF2 it grew the metal in 13 of 15 that did (7 if every adsorbate crowds every other, and 4 in RPBE), though two of those were only a Cu precursor's own decomposition. The count stayed at 13 until more of nitrogen's steps were added, which made it 14, but that came after these results had been seen, so the gain is no test. It grew the metal in just 2 of 12 more that had been set aside as poorer tests. It grew a conducting nitride in 2 of 10 that did, and only from 450 °C. Of 28 that gave an oxide, another nitride or nothing, it wrongly grew the conductor in 11 (4 with that crowding), and nothing in 14. With O₂ or O₃ as the only co-reactant, all 12 processes of Co, Cu, Ni and W really gave oxides, but it gave the metal in 7. It was off by a mean 122 K (23% of the absolute temperature; +89 K with its sign) in 11 lowest reported temperatures of growth, most of all on the nitrides, against 79 K for guessing their median. In 11 temperatures of decomposition, many only bounds and none on Cu or Ni, it was off by 264 K (51%; +264 K), or 135 K (26%; +84 K) with graphite, against 66 K. Those figures count as 650 °C the 2 that didn't grow below that, and the 7 that didn't decompose (1 with graphite)."], "members": [{"member": "Ru(0001)", "note": "With shared crowding, 100 K. The precursor's own deposition leaves 75 K of rev-vdW-DF2's window if its carbon can also become graphite with no barrier. At 250 °C rev-vdW-DF2 favours solid C after Ru(acac)2(CO)2, by 0.87 eV an atom; and RuO2 after O2, by 0.72 eV an atom. The model keeps such atoms on top, for another dose to remove, so a real film may be less pure, or that solid. The precursor's carbon has no sink in the model's main runs, so any that stays shuts the face, and limits the growth by assumption. A lack of deposition by the precursor alone, or a window's upper end, is therefore no sign that it's stable. In the other limit, if its carbon can also become graphite with no barrier, which may be too easy, the precursor alone first goes on depositing at 175 °C in rev-vdW-DF2. Only bare C atoms and chains become graphite, so any other fragments can jam the face, and delay that by over 100 K. RuO2 leaves as fast as its vapour pressure in the model allows at 500 °C in RPBE. That rate is an upper bound, and the pressure can be several powers of ten off, so any etching, onset or end of growth there is unsure. Up to 400 °C the film is etched as RuO4 in only some functionals (350 to 400 °C in RPBE), so that may be their error.", "rev-vdW-DF2": 325.0, "r²SCAN+rVV10": 275.0, "optB88-vdW": 275.0, "RPBE": 0.0}, {"member": "Ru(10-11)", "note": "With shared crowding, 50 K. The precursor's own deposition leaves 100 K of rev-vdW-DF2's window if its carbon can also become graphite with no barrier. At 225 °C rev-vdW-DF2 favours solid C after Ru(acac)2(CO)2, by 0.67 eV an atom; and RuO2 after O2, by 0.74 eV an atom. The model keeps such atoms on top, for another dose to remove, so a real film may be less pure, or that solid. As the precursor lands, a ligand already lets go of much of its hold on the metal, so its binding includes that, and its first barriers aren't those of the whole molecule. Whether a search finds such a form is partly chance, and can make similar precursors' binding differ by over 2 eV. The precursor's carbon has no sink in the model's main runs, so any that stays shuts the face, and limits the growth by assumption. A lack of deposition by the precursor alone, or a window's upper end, is therefore no sign that it's stable. In the other limit, if its carbon can also become graphite with no barrier, which may be too easy, the precursor alone first goes on depositing at 150 °C in rev-vdW-DF2. Only bare C atoms and chains become graphite, so any other fragments can jam the face, and delay that by over 100 K. RuO3 leaves as fast as its vapour pressure in the model allows at 625 to 650 °C in r²SCAN+rVV10. That rate is an upper bound, and the pressure can be several powers of ten off, so any etching, onset or end of growth there is unsure. Up to 400 °C the film is etched as RuO4 in only some functionals (325 to 400 °C in RPBE), so that may be their error. Near or below the simulated amounts of O*, DFT's layers rebuild the face or react, so their saturation is unsure, and a real face may go on reacting.", "rev-vdW-DF2": 375.0, "r²SCAN+rVV10": 350.0, "optB88-vdW": 375.0, "RPBE": 0.0}, {"member": "Ru(10-15)", "note": "With shared crowding, 175 K. The precursor's own deposition leaves 75 K of rev-vdW-DF2's window if its carbon can also become graphite with no barrier. At 300 °C rev-vdW-DF2 favours solid C after Ru(acac)2(CO)2, by 0.53 eV an atom; and RuO2 after O2, by 0.68 eV an atom. The model keeps such atoms on top, for another dose to remove, so a real film may be less pure, or that solid. In the model all sites are alike, and each fragment and top has the best place that was found, so on this face every site can act as the step's edge, and the terraces have no paths of their own. The precursor's carbon has no sink in the model's main runs, so any that stays shuts the face, and limits the growth by assumption. A lack of deposition by the precursor alone, or a window's upper end, is therefore no sign that it's stable. In the other limit, if its carbon can also become graphite with no barrier, which may be too easy, the precursor alone first goes on depositing at 250 °C in rev-vdW-DF2. Only bare C atoms and chains become graphite, so any other fragments can jam the face, and delay that by over 100 K. RuO2 or RuO3 leaves as fast as its vapour pressure in the model allows at 550 to 650 °C in rev-vdW-DF2; 600 to 650 °C in r²SCAN+rVV10; 525 to 650 °C in optB88-vdW; 400 to 575 °C in RPBE. That rate is an upper bound, and the pressure can be several powers of ten off, so any etching, onset or end of growth there is unsure. Up to 400 °C the film is etched as RuO4 in only some functionals (225 to 400 °C in RPBE), so that may be their error.", "rev-vdW-DF2": 250.0, "r²SCAN+rVV10": 250.0, "optB88-vdW": 250.0, "RPBE": 25.0}], "agreement": {"margin": 25.0, "all methods but RPBE": {"on_each_member's_sign": {"agree": 3, "disagree": 0}, "on_each_pair's_order": {"agree": 2, "disagree": 0, "too_close_to_tell": 1}}, "all methods": {"on_each_member's_sign": {"agree": 0, "disagree": 0, "too_close_to_tell": 3}, "on_each_pair's_order": {"agree": 0, "disagree": 0, "too_close_to_tell": 3}}, "r²SCAN+rVV10 against rev-vdW-DF2": {"on_each_member's_sign": {"agree": 3, "disagree": 0}, "on_each_pair's_order": {"agree": 2, "disagree": 0, "too_close_to_tell": 1}, "mean_difference": -25.0, "mean_absolute_difference_as_percent_of_the_mean_size": 7.9, "mean_absolute_difference_in_changes_between_members_as_percent_of_their_mean_size": 40.0}, "optB88-vdW against rev-vdW-DF2": {"on_each_member's_sign": {"agree": 3, "disagree": 0}, "on_each_pair's_order": {"agree": 2, "disagree": 0, "too_close_to_tell": 1}, "mean_difference": -16.7, "mean_absolute_difference_as_percent_of_the_mean_size": 5.3, "mean_absolute_difference_in_changes_between_members_as_percent_of_their_mean_size": 40.0}, "RPBE against rev-vdW-DF2": {"on_each_member's_sign": {"agree": 0, "disagree": 0, "too_close_to_tell": 3}, "on_each_pair's_order": {"agree": 0, "disagree": 0, "too_close_to_tell": 3}, "mean_difference": -308.0, "mean_absolute_difference_as_percent_of_the_mean_size": 97.4, "mean_absolute_difference_in_changes_between_members_as_percent_of_their_mean_size": 120.0}}}]}